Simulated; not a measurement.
{"property": "local vibrational modes of a defect", "host": "hexagonal La₂O₃", "formula": "La2O3", "defect": "Si on a site of La paired with Zr on a site of La", "symbol": "Si_La–Zr_La", "charge": "+2", "space_group_of_the_host": "P-3m1", "series": ["Local modes of Si on a site of La paired with another defect, in hexagonal La₂O₃", "Local modes of Si_La–Zr_La in hexagonal La₂O₃, by charge", "Local modes of Si_La–Zr_La(+2) across hosts"], "method": "Every value is calculated by DFT, and not measured, in the plane-wave PAW program VASP 6.6.1, and is in the meta-GGA r²SCAN unless it's under another method's name. The cell has 70 sites, on the lattice of r²SCAN in our DFT code, with one mean-value k-point, a cutoff of 500 eV and the PAW files La_GW, O_GW_new, Si and Zr_sv_GW. Its charge has a uniform background, and its forces no correction for that. Each run began with a rough one in PBEsol, from neutral atoms, whose mismatch in charge can set off a BRMIX warning there. The form and spin that it starts from were the lowest at this charge in HSE06, in a search of many sites, shapes and spins in our DFT code, on an earlier build, in which this charge is stable for some Fermi levels. That leaves out states whose carrier spreads into the host's bands. Such a search misses a lower form in about 4% of cases. r²SCAN relaxed that start, and moved the light atom (Si#1) by ±0.02 Å along three axes. The other force constants began as the perfect supercell's in r²SCAN, with guessed springs for new bonds. Those that a local mode needs were then calculated, by further moves along it, until at least 95% of it lay along calculated moves. That analysis is by our own code. To compare methods, the screened hybrid HSE06 and the GGAs PBEsol and RPBE were each set to relax the defect in that cell, and to move it there along the highest of those modes, up to three (only the highest of a degenerate set), allowing for a small change in their shape. All keep that one lattice. Each method's own would change its values. There is no dispersion term, spin–orbit coupling, temperature or zero-point expansion of the lattice.", "lab_check": "For modes of heavier atoms, r²SCAN passed a check against 45 measured lines in semiconductors, with none in an oxide. It found no mode for one. Its harmonic values of the rest were 2.0% off on average and 9% at worst, and its changes between defects in one host were 8% off, with the right sign in 269 of the 270 that were over 3%. HSE06 was about 2% off, and PBEsol and RPBE 3 to 4% too low. Over both H and heavier atoms, 45 isotope shifts were 4.6% off. Most of the measured lines were read in abstracts, reviews and tables, and no mode in a gap of the host's bands was among them.", "known_error": "In 95 defects in oxides, nitrides and other crystals with wide gaps, a cell of about twice this size changed local modes by 0.5% on average and 2.6% at most, but for one that relaxed otherwise. A 2×2×2 k-mesh changed those of about 120 defects by 0.2% on average and 3% at most. Harder PAW files at 950 eV changed 115 defects' modes by 0.5% on average and 7% at most. Moving every atom changed three defects' by at most 0.2%. A mode near a band's edge can count as local in one cell and not in another, and one can be missed if it's weakly localised, above all in a gap, or if it lies mostly on a displaced neighbour. Under 1,000 cm⁻¹ HSE06's values, which come from its forces, are now and then rough. ", "definitions": "A local mode here lies outside the perfect crystal's phonon bands (over 1% above their top, or in a gap and 2.5% clear of them), and has at least 30% of its kinetic energy on the light atoms and their neighbours. The defect's other atoms may have modes of their own, which are given apart, and only where they were calculated and lie over 2% above the bands. The point group is that of the atoms within about 3 Å of the defect, to 0.05 Å. Modes that it makes degenerate are given as one, at their mean, since the cell's shape and its k-points can split them, and can lower the point group too. Wavenumbers are harmonic unless they're called anharmonic, and are for each element's commonest isotope. Whether a mode shows in infrared absorption or Raman scattering isn't calculated. A light atom's force constants and own wavenumbers are with every other atom held, along its three principal axes, and aren't lines of a spectrum. Its quartiles are those of the wavenumbers among which its kinetic energy along that axis is shared once all atoms move. Inside the host's bands these are rough, since they rest mostly on the perfect crystal's force constants, and are no sharp lines. A small v is a vacancy.", "structure_in_r²SCAN": {"shape": "One Si lies 0.74 Å from a 7-fold site of La, with 4 O at 1.63 to 1.67 Å. One Zr lies 0.32 Å from a 7-fold site of La, with 6 O at 2.09 to 2.22 Å. Those two atoms are 3.49 Å apart. Of the host's other atoms, these have drawn together: O–La from 3.68 to 2.99 Å.", "point_group": "C1, but within 0.15 Å of Cs", "atoms_Å": {"Si#1": "0.000 0.000 0.000", "O#2": "-0.006 -1.469 0.717", "O#3": "1.365 0.913 0.214", "O#4": "-1.418 0.865 0.136", "O#5": "0.007 -0.281 -1.651"}, "largest_force_left_eV/Å": 0.008}, "electrons_in_r²SCAN": {"net_spin_μB": 0, "least_gap_within_one_spin_at_the_k_point_eV": 4.14, "energies_of_other_net_spins_above_it_unrelaxed_eV": {"2 μB": 4.22}}, "top_of_the_host's_phonon_bands_in_r²SCAN": "552 cm⁻¹, from the force constants of a perfect cell of 120 sites. Those lack the long-range field of the longest longitudinal optical waves, which may lie higher, or in a gap. Without that field a gap among the optical bands can also close, and a mode in it then isn't listed.", "local_modes": [{"r²SCAN_wavenumber_cm⁻¹": 886, "degeneracy": 1, "lies": "61% above the host's phonon bands", "motion": "It mainly stretches O#2–Si#1.", "shares_of_its_kinetic_energy": {"Si#1": 0.47, "O#2": 0.44, "O#3": 0.05}, "moves_for_a_longest_of_1": {"Si#1": "0.09 0.72 -0.31", "O#2": "-0.02 -0.89 0.46", "O#3": "-0.26 -0.22 -0.04", "O#4": "0.13 -0.13 -0.01", "O#5": "-0.01 0.00 0.10"}, "changes_of_bonds_with_those_moves": {"Si#1–O#2": 1.78, "Si#1–O#3": -0.77, "Si#1–O#4": -0.45, "Si#1–O#5": -0.29}, "direction_of_Si#1's_move": "67° from the c axis", "isotopes_in_r²SCAN": [{"change": "³⁰Si in place of ²⁸Si at Si#1", "wavenumber_cm⁻¹": 872, "shift_cm⁻¹": -13.9}, {"change": "¹⁸O in place of ¹⁶O at O#2", "wavenumber_cm⁻¹": 867, "shift_cm⁻¹": -19.4}], "by_method_cm⁻¹": {"r²SCAN": 886, "HSE06": 899, "PBEsol": 858, "RPBE": 857}, "methods'_range_as_%_of_their_mean": 4.8}, {"r²SCAN_wavenumber_cm⁻¹": 831, "degeneracy": 1, "lies": "51% above the host's phonon bands", "shares_of_its_kinetic_energy": {"Si#1": 0.45, "O#4": 0.23, "O#3": 0.22, "O#5": 0.08}, "moves_for_a_longest_of_1": {"Si#1": "-0.94 -0.03 -0.33", "O#2": "0.06 -0.07 0.06", "O#3": "0.77 0.49 0.17", "O#4": "0.81 -0.48 -0.13", "O#5": "0.01 0.16 0.54"}, "changes_of_bonds_with_those_moves": {"Si#1–O#2": 0.2, "Si#1–O#3": 1.76, "Si#1–O#4": -1.7, "Si#1–O#5": -0.89}, "direction_of_Si#1's_move": "71° from the c axis", "isotopes_in_r²SCAN": [{"change": "³⁰Si in place of ²⁸Si at Si#1", "wavenumber_cm⁻¹": 820, "shift_cm⁻¹": -11.8}], "by_method_cm⁻¹": {"r²SCAN": 831, "HSE06": 843, "PBEsol": 804, "RPBE": 805}, "methods'_range_as_%_of_their_mean": 4.8}, {"r²SCAN_wavenumber_cm⁻¹": 818, "degeneracy": 1, "lies": "48% above the host's phonon bands", "motion": "It mainly stretches O#5–Si#1.", "shares_of_its_kinetic_energy": {"O#5": 0.59, "Si#1": 0.17, "O#3": 0.14, "O#2": 0.07}, "moves_for_a_longest_of_1": {"Si#1": "-0.22 0.11 0.33", "O#2": "0.01 -0.33 0.15", "O#3": "0.40 0.27 0.08", "O#4": "-0.05 0.05 0.01", "O#5": "0.02 -0.28 -0.96"}, "changes_of_bonds_with_those_moves": {"Si#1–O#2": 0.31, "Si#1–O#3": 0.56, "Si#1–O#4": -0.2, "Si#1–O#5": 1.34}, "isotopes_in_r²SCAN": [{"change": "³⁰Si in place of ²⁸Si at Si#1", "wavenumber_cm⁻¹": 814, "shift_cm⁻¹": -4.9}, {"change": "¹⁸O in place of ¹⁶O at O#5", "wavenumber_cm⁻¹": 790, "shift_cm⁻¹": -28.3}], "by_method_cm⁻¹": {"r²SCAN": 818, "HSE06": 831, "PBEsol": 792, "RPBE": 790}, "methods'_range_as_%_of_their_mean": 5.1}, {"r²SCAN_wavenumber_cm⁻¹": 776, "degeneracy": 1, "lies": "41% above the host's phonon bands", "shares_of_its_kinetic_energy": {"O#4": 0.4, "Si#1": 0.23, "O#3": 0.22, "O#2": 0.11}, "moves_for_a_longest_of_1": {"Si#1": "0.13 -0.31 -0.46", "O#2": "-0.02 -0.45 0.27", "O#3": "0.58 0.44 0.16", "O#4": "-0.81 0.56 0.18", "O#5": "0.00 0.06 0.19"}, "changes_of_bonds_with_those_moves": {"Si#1–O#2": 0.45, "Si#1–O#3": 0.86, "Si#1–O#4": 1.3, "Si#1–O#5": -0.71}, "direction_of_Si#1's_move": "36° from the c axis", "isotopes_in_r²SCAN": [{"change": "³⁰Si in place of ²⁸Si at Si#1", "wavenumber_cm⁻¹": 769, "shift_cm⁻¹": -6.3}]}], "modes_above_the_bands_on_the_defect's_other_atoms": [{"r²SCAN_wavenumber_cm⁻¹": 586, "atom_with_the_largest_share": "O (30%), 3.8 Å from the nearest light atom, with Zr at 2.10 Å, La at 2.41 Å, La at 2.54 Å, La at 2.60 Å, O at 2.90 Å, O at 2.91 Å and O at 2.93 Å"}], "light_atoms_in_r²SCAN": [{"atom": "Si#1", "neighbours_Å": {"O#2": 1.635, "O#3": 1.656, "O#4": 1.667, "O#5": 1.674}, "principal_axes": [{"axis": "0.12 0.90 -0.42", "force_constant_eV/Å²": 45.6, "own_wavenumber_cm⁻¹": 666, "quartiles_cm⁻¹": [270, 550, 890]}, {"axis": "0.98 -0.04 0.20", "force_constant_eV/Å²": 39.8, "own_wavenumber_cm⁻¹": 622, "quartiles_cm⁻¹": [250, 540, 830]}, {"axis": "0.16 -0.44 -0.89", "force_constant_eV/Å²": 33.6, "own_wavenumber_cm⁻¹": 572, "quartiles_cm⁻¹": [260, 500, 780]}]}], "bonds_by_method_Å": {"mean from Si#1 to O#2, O#3, O#4 and O#5": {"r²SCAN": 1.658, "HSE06": 1.655, "PBEsol": 1.67, "RPBE": 1.672}}, "host_crystal": {"primitive_cell_Å": ["3.9352 0.0000 0.0000", "-1.9676 3.4080 0.0000", "0.0000 0.0000 6.1270"], "supercell_matrices": {"70 sites": [[2, -1, 0], [-1, -3, -1], [1, 3, -1]]}}, "run_times": ["r²SCAN relaxation, force constants and local modes, in VASP, in the small cell (70 atoms): 11,810 s on 16 vCPUs (AMD EPYC).", "HSE06 relaxation and displacements, in VASP, in the small cell (70 atoms): 11,423 s on 32 vCPUs (AMD EPYC).", "PBEsol relaxation and displacements, in VASP, in the small cell, begun again by direct minimisation as density mixing had failed (70 atoms): 5,598 s on 16 vCPUs (AMD EPYC).", "RPBE relaxation and displacements, in VASP, in the small cell, begun again by direct minimisation as density mixing had failed (70 atoms): 8,589 s on 16 vCPUs (AMD EPYC).", "r²SCAN single point at another spin, in VASP, in the small cell (70 atoms): 376 s on 16 vCPUs (Intel Xeon)."]}